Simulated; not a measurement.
{"formula": "SrSiF6", "space_group": "R-3", "property": "Bader charges", "method": {"name": "r²SCAN, with Bader's analysis of the density", "program": "our DFT code", "known_error": "In our tests on over 100 crystals, our DFT code's and VASP's mean charges of an element differed by 0.01 e in the median, and by about 0.3 e at most, in perchlorates, where our DFT code's match a calculation with all the electrons."}, "notes": ["A Bader charge is not an oxidation state: in a salt it's usually smaller, and in an alloy it also counts how the atoms share the space.", "Our own script averages the atoms' charges, and gives any maximum of the density on a bond between two like atoms of a non-metal or metalloid to those atoms.", "The remaining notes are on the crystal's structure and ground state.", "The gap of a halide in r²SCAN is typically 25 to 35% too narrow, by our tests."], "caution": "The crystal's structure or ground state is in some doubt; see the notes after the results.", "values": {"mean_charges_e": {"Sr": 1.78, "Si": 3.42, "F": -0.87}, "mean_basin_volumes_Å3": {"Si": 2.3, "Sr": 17.7, "F": 14.9}}, "structure": {"cell": {"a": 5.164, "c": 14.247}, "sites": [["Si", "3a", 0, 0, 0], ["Sr", "3b", 0, 0, 0.5], ["F", "18f", -0.0807, 0.306, 0.2645]], "relaxed_in": "r²SCAN", "starting_structure": "a guess, made by putting other elements into a known structure and scaling its cell"}, "ground_state": {"method": "r²SCAN", "program": "our DFT code", "energy_above_hull_meV_per_atom": 31, "magnetic_order": "none"}, "notes_on_the_results": {"notes": ["The remaining notes are on the crystal's structure and ground state.", "The crystal's relaxation moved far from the starting structure.", "The crystal lies 31 meV per atom above another structure of this formula, one built by analogy with a form of BaSiF₆, in space group R-3m."]}, "run_times": {"this_property": ["Our DFT code, r²SCAN single point with Bader charges (8 atoms, 7×7×7 k-mesh): 8 s on 4 vCPUs (AMD EPYC)."]}}